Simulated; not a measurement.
{"reaction": "MoCp2Cl2 + HCl → MoCpCl3 + CpH", "what": "Protolysis in the gas: the Cl of HCl takes the place of Cp on Mo, and that leaves with its H.", "abbreviations": {"CpH": "cyclopentadiene, C5H6", "Cp": "cyclopentadienyl, C5H5"}, "about": "One reaction of two uncharged molecules in the gas. The first is a precursor for atomic layer or chemical vapour deposition, a fragment of one or the product of its earlier exchanges, and the other a co-reactant, etchant, by-product or radical that it may meet. Such reactions run where doses overlap, and are only analogues of those on a surface. The reaction was listed by rule, so the same pair may react faster in another way, and its molecules may never have been made. Each is taken as a monomer, though some, such as BH3 and many of Al's, dimerise. Formulas show which atoms are joined, and no multiple bonds.", "method": {"program": "PySCF 2.15.1, in Gaussian basis sets with density fitting. Elements beyond Kr have scalar-relativistic core potentials, and lighter ones no relativity.", "search": "The learned potential OrbMol-v2 searched each molecule's shapes, conformers and spins. It sought the path from random guesses with the bonds half made, and by drawing the free molecules together, and followed each saddle down on both sides. Isomers of one complex are taken to interconvert freely.", "structures": "The lowest few forms of each molecule and the lowest path's saddles were relaxed in ωB97X-D3(BJ), in def2-TZVP with def2-SVP on C and H. So were that path's intermediates, and the reactants' complex and the deepest one where the potential binds them by over 34 kJ/mol, in one whole spin. That functional also gave the harmonic vibrations (by finite differences), the dipoles, the Mayer bond orders and the Hirshfeld charges, whose free atoms are spherical, spin-restricted Hartree–Fock ones.", "energies": "Single points on those structures in def2-TZVPD, with no counterpoise correction. ωB97M-V is the main method, and each molecule has the spin that is lowest in it. Open shells are unrestricted, and so is a singlet saddle, pair's complex or molecule with a partly filled d shell, where ωB97X-D3(BJ) finds that lower. Those states were tested for stability only in that functional, from which the others start. The d⁰ molecules of Cr, Ru and Os were tested too, unless a doubt says otherwise, but are taken as open shells only where all four functionals prefer that by 8 kJ/mol or more, since exact exchange favours it. Other singlet molecules are restricted and untested. r²SCAN has no exact exchange, and usually puts barriers too low. Spin–orbit coupling is left out, but for the levels of free O, OH and halogen atoms, which are from separate first-order PBE0 runs in our DFT code.", "thermal_terms": "Ideal gases at 1 bar, of rigid rotors with unscaled harmonic vibrations, each in one conformer. The entropy of modes under about 100 cm⁻¹ is damped by Grimme's formula. All the methods share these terms.", "rates": "Transition-state theory from the free reactants over each saddle, with Eckart's tunnelling. That is in series with their meeting, as hard spheres 5 Å across, and with the products' parting, by detailed balance with such a meeting (or for a single product, with its falling apart at kT/h). They're forward rates, in the limit of high pressure, with any complex in a steady state. An error of 10 kJ/mol changes one eightfold at 300 °C. The shared entropies' error can be tenfold too, and isn't in the spread."}, "known_errors": ["Against measurements on small molecules, ωB97M-V missed three of our five marks. Its reaction enthalpies are off by 7 kJ/mol on average (8%) in 27 cases with no transition metal, which passed, and by 20 (24%) in 14 with one, which missed. Its 16 rates of abstraction are off threefold on average, which passed. Its 12 other rates are off twentyfold, and their changes between like cases by 106%, which missed. The worst are its only two of transition metals: Ti(NMe2)4 with NH3 is ten million times too slow, for no known reason, and Fe(CO)4 with H2, which changes spin, 20,000 times too fast. Its 20 activation energies are off by 7 kJ/mol (42%), which missed. In that order CCSD(T), which lacks that Ti case, is off by 6%, 16%, elevenfold, eightfold and 21%. Four more cases have no calculated rate. Nearly all the rates are of silanes and germanes, and none is of Mo, W, Ru, Rh or Ir, nor of an exchange between centres, a silylation, an addition to an oxo or a transfer of O.", "In 47 random cases with a rate, most of them small, a separate search from other random starts gave one over ten times higher in 1 (2%), by 300,000 times, and over ten times lower in 2.", "DFT refines only the potential's lowest saddle for a stage, unless that fails. "], "molecules": {"MoCp2Cl2": {"spin": "singlet", "reacting_bonds": ["Mo–C 2.22 Å, order 0.61; summed over that group's 5 donor atoms, 2.61"], "charges_e": ["Mo +0.50"], "dipole_D": 7.45, "symmetry_number": 1}, "HCl": {"spin": "singlet", "reacting_bonds": ["H–Cl 1.28 Å, order 0.99"], "dipole_D": 1.26, "symmetry_number": 1}, "MoCpCl3": {"spin": "triplet", "other_spins_over_it_kJ_mol": {"singlet, as one determinant that mixes spins (⟨S²⟩ is 1.00 in ωB97M-V), so the pure spin's gap can be twice this": {"ωB97M-V": 32.3, "PW6B95-D3(BJ)": 27.9, "PBE0-D3(BJ)": 30.9, "r²SCAN-D4": 34.2}}, "reacting_bonds": ["Mo–Cl 2.31 Å, order 1.04"], "charges_e": ["Mo +0.55"], "dipole_D": 6.43, "symmetry_number": 1}, "CpH": {"spin": "singlet", "reacting_bonds": ["H–C 1.11 Å, order 0.92"], "dipole_D": 0.49, "symmetry_number": 2}}, "reaction_enthalpy_at_298_K_kJ_mol": {"ωB97M-V": 54.7, "PW6B95-D3(BJ)": 61.6, "PBE0-D3(BJ)": 43.2, "r²SCAN-D4": 25.2, "range": "36.4 kJ/mol, 79% of their mean size", "signs": "agree"}, "of_which_zero_point_kJ_mol": 1.2, "reaction_entropy_at_298_K_J_mol_K": 60.1, "ωB97M-V_reaction_free_energy_at_1_bar_kJ_mol": {"100 °C": 32.5, "200 °C": 26.8, "300 °C": 21.4, "400 °C": 16.1}, "paths": [{"whole_spin": "singlet", "tries": 208, "path": "The lowest found. A lower one may exist.", "stages": [{"saddle_between": "the reactants' complex and the products' complex, by descents on the potential, whose saddle is like this one", "imaginary_mode_cm-1": "875i", "enthalpy_over_the_free_reactants_at_298_K_kJ_mol": {"ωB97M-V": 139.4, "PW6B95-D3(BJ)": 135.3, "PBE0-D3(BJ)": 113.7, "r²SCAN-D4": 98.8, "range": "40.6 kJ/mol, 33% of their mean size", "signs": "agree"}, "of_which_zero_point_kJ_mol": -8.1, "entropy_at_298_K_J_mol_K": -148.0, "parting": ["Mo–C 2.34 Å, order 0.62; summed over that group's 5 donor atoms, 0.91", "H–Cl 1.51 Å, order 0.52"], "forming": ["Mo–Cl 2.46 Å, order 0.72", "H–C 1.49 Å, order 0.33"], "charge_on_the_first_reactants_atoms_e": -0.02, "spin_on_them": 0.01, "structure_Å": "Mo 0.00 0.00 0.00; C -2.56 -1.69 -2.14; H -2.60 -2.64 -2.69; C -3.40 -1.35 -1.00; H -4.29 -1.89 -0.67; C -3.04 -0.06 -0.59; H -3.53 0.51 0.21; C -1.89 0.36 -1.34; H -1.68 1.41 -1.55; C -1.66 -0.68 -2.34; H -0.86 -0.65 -3.09; C 0.38 0.26 2.17; H 0.73 -0.60 2.74; C 1.21 1.20 1.47; H 2.29 1.16 1.39; C 0.36 2.16 0.86; H 0.69 2.97 0.21; C -0.98 1.83 1.15; H -1.86 2.35 0.78; C -0.98 0.65 1.95; H -1.86 0.12 2.32; Cl 1.84 -1.42 -0.23; Cl 0.99 1.13 -1.84; Cl -1.06 -2.13 0.64; H -2.37 -1.78 -0.03"}], "lowest_complexes_found": [{"what": "the reactants' complex", "enthalpy_over_the_free_reactants_at_298_K_kJ_mol": {"ωB97M-V": -41.0, "PW6B95-D3(BJ)": -41.6, "PBE0-D3(BJ)": -45.3, "r²SCAN-D4": -43.6, "range": "4.3 kJ/mol, 10% of their mean size", "signs": "agree"}, "entropy_at_298_K_J_mol_K": -142.5, "parting": ["Mo–C 2.25 Å, order 0.53; summed over that group's 5 donor atoms, 2.57", "H–Cl 1.32 Å, order 0.85"], "forming": ["Mo–Cl 4.19 Å, order 0.03", "H–C 3.06 Å, order 0.00"], "other_bonds_between_the_two": ["Cl–H 2.05 Å, order 0.14"], "charge_on_the_first_reactants_atoms_e": 0.1}]}, {"whole_spin": "triplet", "tries": 296, "path": "The lowest that one search found. A lower one may exist.", "another_search": "Those tries were in two searches, and the other's path is 4.9 powers of ten slower at 300 °C in ωB97M-V.", "stages": [{"saddle_between": "the reactants' complex and the products' complex, by descents on the potential, whose saddle is like this one", "imaginary_mode_cm-1": "170i", "enthalpy_over_the_free_reactants_at_298_K_kJ_mol": {"ωB97M-V": 123.9, "PW6B95-D3(BJ)": 128.7, "PBE0-D3(BJ)": 101.1, "r²SCAN-D4": 86.0, "range": "42.7 kJ/mol, 39% of their mean size", "signs": "agree"}, "of_which_zero_point_kJ_mol": -6.6, "entropy_at_298_K_J_mol_K": -138.6, "parting": ["Mo–C 2.33 Å, order 0.68; summed over that group's 5 donor atoms, 0.88", "H–Cl 1.43 Å, order 0.63"], "forming": ["Mo–Cl 2.50 Å, order 0.63", "H–C 1.63 Å, order 0.23"], "charge_on_the_first_reactants_atoms_e": -0.06, "spin_on_them": 1.95, "structure_Å": "Mo 0.00 0.00 0.00; C -2.89 -1.67 -1.99; H -3.08 -2.57 -2.58; C -3.75 -1.14 -0.94; H -4.65 -1.62 -0.56; C -3.20 0.03 -0.50; H -3.61 0.66 0.29; C -1.95 0.29 -1.23; H -1.70 1.31 -1.54; C -1.86 -0.76 -2.22; H -1.07 -0.84 -2.97; C 0.27 0.19 2.28; H 0.60 -0.69 2.83; C 1.13 1.15 1.67; H 2.22 1.12 1.66; C 0.32 2.11 1.00; H 0.68 2.94 0.40; C -1.04 1.74 1.20; H -1.90 2.27 0.79; C -1.07 0.55 1.98; H -1.96 0.00 2.27; Cl 1.96 -1.30 -0.08; Cl 0.87 1.10 -1.90; Cl -1.00 -2.28 0.31; H -1.81 -2.14 -0.87"}]}], "rates": {"whole_spin": "triplet", "°C": [100, 200, 300, 400], "log10_rate_constant_cm3_per_molecule_and_s": {"ωB97M-V": [-31.0, -27.2, -24.6, -22.8], "PW6B95-D3(BJ)": [-31.7, -27.7, -25.1, -23.2], "PBE0-D3(BJ)": [-27.8, -24.7, -22.6, -21.1], "r²SCAN-D4": [-25.7, -23.0, -21.2, -19.9], "range": [6.0, 4.7, 3.9, 3.3]}, "ωB97M-V_log10_chance_per_collision": [-21.6, -17.8, -15.3, -13.5], "ωB97M-V_limited_at_300_°C_by": "a saddle", "ωB97M-V_tunnelling_factor_at_the_highest_saddle": [1.0, 1.0, 1.0, 1.0]}, "doubts": ["Some of these results are doubtful; see the notes after them."], "notes_on_the_results": {"doubts": ["The singlet saddle mixes spins (⟨S²⟩ is 0.52 in ωB97M-V, for 0), so one determinant describes it poorly, and nothing was projected out.", "On the potential the singlet saddle's descent towards the reactants stops in a strained form, about 147 kJ/mol over them. The way between the two wasn't sought, so the barrier may be higher.", "On the potential the triplet saddle's descent towards the reactants stops in a strained form, about 35 kJ/mol over them. The way between the two wasn't sought, so the barrier may be higher.", "The rate is the triplet path's, which the reactants in their lowest spins can reach only by a change of spin. That crossing wasn't calculated, and can make it far slower.", "The singlet path, which the reactants enter with no crossing, gives a log10 rate constant of -26.4 at 300 °C in ωB97M-V, which is what would remain if they never crossed on the way in."]}, "run_times": ["search over shapes, conformers and spins, with the learned potential OrbMol-v2, 4 runs (2 to 23 atoms): 10 to 329 s each on 4 vCPUs (AMD EPYC, Intel Xeon).", "ωB97X-D3(BJ) relaxations and vibrations, and single points in four functionals, in PySCF (23 atoms): 3,498 s on 16 vCPUs (Intel Xeon).", "ωB97X-D3(BJ) relaxations and vibrations, and single points in four functionals, in PySCF, 2 runs (2 to 11 atoms): 8 to 154 s each on 4 vCPUs (AMD EPYC).", "ωB97X-D3(BJ) relaxations and vibrations, and single points in four functionals, in PySCF (14 atoms): 6,499 s on 8 vCPUs (Intel Xeon).", "search for a reaction's path, with the learned potential OrbMol-v2, 4 runs (25 atoms): 946 to 2,693 s each on 16 vCPUs (AMD EPYC, Intel Xeon).", "ωB97X-D3(BJ) saddle search and vibrations, and single points in four functionals, in PySCF, 4 runs (25 atoms): 4,504 to 15,409 s each on 16 vCPUs (AMD EPYC).", "ωB97X-D3(BJ) relaxation of a complex, its vibrations, and single points in four functionals, in PySCF (25 atoms): 3,757 s on 16 vCPUs (AMD EPYC)."]}